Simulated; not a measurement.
{"title": "C dissolved in ordered Ta₄N₃, between its sites and at its vacancies", "series": ["C in conducting nitrides, at vacancies", "C in conducting nitrides, between the sites", "Light impurities in ordered Ta₄N₃, at N vacancies", "Light impurities in ordered Ta₄N₃, between the sites"], "method": "Plane-wave PAW DFT in VASP 6.6.1, in a neutral periodic cell of the ideal crystal, of fixed size, with no spin–orbit coupling. The supercells have no spin, though PBEsol tested the guest's main structures for a moment. The learned potentials PET-MAD-S 1.6 and PET-OMat-S 1.0 proposed structures and shaped the optimiser's steps, and give none of the values. r²SCAN relaxed them with quicker settings: a coarse 2×2×2 k-mesh, a smearing of 0.2 eV, a cutoff of 400 eV, and softer PAW datasets, some with fewer semicore shells. Those also gave the guest's force constants, by central differences with the host held still. Its final energies are single points at 500 eV, with the recommended or harder datasets, on a 5×5×5 mesh in the coarse mesh's density (Harris's energy), extrapolated from a smearing of 0.1 eV to none. For those each structure was given any symmetry that it had within 0.1 Å, and stretched to those datasets' lattice, which was relaxed at 800 eV. r²SCAN+rVV10, PBEsol and RPBE gave single points at those structures on the coarse mesh, stretched to each one's own lattice (for r²SCAN+rVV10 only to first order, by the pressure), and take r²SCAN's correction for the mesh and its force constants. Each relaxed its own gases and elements.", "search": "Each potential relaxed the guest from starts all over the crystal and within 2.8 Å of each vacancy, and shook the lowest forms. Forms with a neighbour of another element in the vacancy, and the guest at that neighbour's site, were also sought. r²SCAN screened the unlike low ones by single points, and relaxed the likeliest. A lower form can be missed, and the guest meets no other defect or guest. Twenty random cases were searched again, harder and from another seed but with the same potentials. They gave no lower interstitial, and one trap that was 0.04 eV lower. ", "definitions": "A solution energy is that of putting one guest atom in the crystal, in the lowest form found, and is positive where that costs energy. It's static unless it has the zero-point energies, of the guest and the gas alone. At a vacancy the guest may take the empty site or lie beside it, and the removed atom joins its own pure element (N₂ gas), so those energies are lower in a crystal that is poor in that element, and the sites are not for one equilibrium. A binding energy is that gained when an interstitial guest meets a vacancy that is already there. A solubility is the guests per host atom in equilibrium with 1 bar of each named gas, for an ideal gas and guests that don't meet. Above about −2 it only says how far the guest's activity must fall for the solution to be dilute, and any compound that the guest forms with the host would cap it. Values at a temperature count the guest's own harmonic vibrations and its equivalent places, but not the host's vibrations, expansion, melting or changes of phase, which can be worth a decade or two. A relaxation volume is the defect's swelling of the crystal at a fixed shape: the rise in the cell's pressure times its volume, over the bulk modulus for an even scaling of the perfect crystal. A free crystal's can differ much where the crystal is anisotropic or its atoms shift under pressure, and a small one even in sign. The strain energy is roughly what the even swelling would release, and hasn't been taken off.", "known_errors": "We found no sound measurement for this sort of guest and host, so these values are unchecked. In tests, a still finer mesh moved solution and binding energies by up to 0.07 eV (6%) in eight cases, harder datasets at 600 eV by up to 0.04 eV (1%) in six, and a self-consistent density moved five solution energies by up to 0.03 eV (1%). Seventeen metals' vacancies were within 3% of a second program's. The fine mesh's own correction can be 0.6 eV (20 to 60%), so the other methods, which borrow it, aren't wholly independent. The cell's size wasn't tested. Relaxation volumes come from the coarse mesh, and were up to 12% off for five interstitials, and probably about 20% for copper's vacancy, though one doubtful test gave 50%.", "host": {"name": "ordered Ta₄N₃", "structure": "Nb₄N₃ type, which is rock salt with ordered vacancies on a quarter of the nitrogen sites", "space_group": "I4/mmm (139)", "r²SCAN lattice constants, Å": [4.386, 4.386, 8.591], "r²SCAN bulk modulus, under a uniform stretch with no relaxation, GPa": 327, "supercell": "112 sites, about 12 Å or more from their images", "formation energy, eV per atom": {"r²SCAN": -1.03, "r²SCAN+rVV10": -1.1, "PBEsol": -1.1, "RPBE": -0.75}, "r²SCAN mean Bader charges, e": {"Ta": 1.38, "N": -1.84}}, "forms": {"as an interstitial": {"solution energy, eV": {"from diamond": {"static": {"r²SCAN": -0.4, "r²SCAN+rVV10": -0.42, "PBEsol": -0.49, "RPBE": -0.38}}, "from CH₄, leaving H₂": {"static": {"r²SCAN": 0.95, "r²SCAN+rVV10": 0.8, "PBEsol": 0.8, "RPBE": 1.07}, "with zero-point energies": {"r²SCAN": 0.4, "r²SCAN+rVV10": 0.25, "PBEsol": 0.27, "RPBE": 0.54}}}, "agreement": "r²SCAN, r²SCAN+rVV10, PBEsol and RPBE put the static solution energy from diamond from -0.49 to -0.38 eV, a spread of 27% of r²SCAN's value.", "log₁₀ of the solubility in this form": {"under CH₄ and H₂": {"100 °C": {"r²SCAN": -3.2, "r²SCAN+rVV10": -1.2, "PBEsol": -1.4, "RPBE": -5.1}, "400 °C": {"r²SCAN": 0.1, "r²SCAN+rVV10": 1.3, "PBEsol": 1.1, "RPBE": -0.9}, "800 °C": {"r²SCAN": 1.9, "r²SCAN+rVV10": 2.6, "PBEsol": 2.5, "RPBE": 1.3}}}, "r²SCAN's lowest form": {"form": "The guest lies 1.98 Å from the nearest site, which is one of Ta.", "guest's nearest atoms' distances, Å": {"Ta": [2.1, 2.1, 2.28, 2.28, 2.28, 2.28]}, "guest's Bader charge, e": -1.86, "guest's Bader volume, Å³": 11.0, "quanta of the guest's vibrations, meV": [71, 71, 91], "relaxation volume, Å³": 3.7, "strain energy of the fixed cell, eV": 0.01, "atoms around the guest (x y z from it, Å)": "Ta 0.00 0.00 -2.10; Ta 0.00 0.00 2.10; Ta 0.00 2.28 0.00; Ta 0.00 -2.28 0.00; Ta -2.28 0.00 0.00; Ta 2.28 0.00 0.00; N 0.00 -2.19 2.14; N 0.00 2.19 -2.14; N 0.00 2.19 2.14; N 0.00 -2.19 -2.14; N -2.19 0.00 2.14; N -2.19 0.00 -2.14; N 2.19 0.00 -2.14; N 2.19 0.00 2.14; N -2.19 -2.19 0.00; N -2.19 2.19 0.00; N 2.19 2.19 0.00; N 2.19 -2.19 0.00"}}, "at the N vacancy": {"site": "N has 2 kinds of site, and its lowest vacancy found is on the Wyckoff site 4d with or without the guest.", "lone vacancy's formation energy, eV": {"r²SCAN": 1.89, "r²SCAN+rVV10": 2.06, "PBEsol": 2.02, "RPBE": 1.22}, "solution energy, with the making of the vacancy, eV": {"from diamond": {"static": {"r²SCAN": 0.86, "r²SCAN+rVV10": 1.01, "PBEsol": 0.92, "RPBE": 0.23}}, "from CH₄, leaving H₂": {"static": {"r²SCAN": 2.21, "r²SCAN+rVV10": 2.23, "PBEsol": 2.21, "RPBE": 1.68}, "with zero-point energies": {"r²SCAN": 1.67, "r²SCAN+rVV10": 1.69, "PBEsol": 1.69, "RPBE": 1.16}}}, "binding energy, eV": {"static": {"r²SCAN": 0.64, "r²SCAN+rVV10": 0.63, "PBEsol": 0.61, "RPBE": 0.61}, "with zero-point energies": {"r²SCAN": 0.62, "r²SCAN+rVV10": 0.61, "PBEsol": 0.59, "RPBE": 0.6}}, "agreement": "r²SCAN, r²SCAN+rVV10, PBEsol and RPBE put the static binding energy from 0.61 to 0.64 eV, a spread of 5% of r²SCAN's value.", "log₁₀ of the vacancies per host atom that would trap half of the guests": {"100 °C": {"r²SCAN": -9.2, "r²SCAN+rVV10": -9.1, "PBEsol": -8.8, "RPBE": -8.9}, "400 °C": {"r²SCAN": -5.5, "r²SCAN+rVV10": -5.4, "PBEsol": -5.2, "RPBE": -5.2}, "800 °C": {"r²SCAN": -3.7, "r²SCAN+rVV10": -3.6, "PBEsol": -3.6, "RPBE": -3.6}}, "in r²SCAN": {"form": "The guest is on a site of N, 0.0 Å from its centre.", "guest's nearest atoms' distances, Å": {"Ta": [2.15, 2.15, 2.15, 2.15, 2.16, 2.16]}, "guest's Bader charge, e": -2.05, "guest's Bader volume, Å³": 10.5, "quanta of the guest's vibrations, meV": [84, 86, 86], "relaxation volume, Å³": 1.2, "strain energy of the fixed cell, eV": 0.0, "atoms around the guest (x y z from it, Å)": "Ta 0.00 -2.15 -0.13; Ta 0.00 2.15 -0.13; Ta -2.15 0.00 0.13; Ta 2.15 0.00 0.13; Ta 0.00 0.00 2.16; Ta 0.00 0.00 -2.16; N 0.00 2.20 2.16; N 0.00 -2.20 2.16; N -2.20 0.00 -2.16; N 2.20 0.00 -2.16; N -2.21 2.21 0.00; N -2.21 -2.21 0.00; N 2.21 -2.21 0.00; N 2.21 2.21 0.00"}}}, "run_times": ["a perfect crystal, relaxed in r²SCAN in VASP, 4 runs (1 to 7 atoms): 60 to 3,399 s each on 32 vCPUs (AMD EPYC, Intel Xeon).", "a perfect crystal, relaxed in PBEsol in VASP, 3 runs (1 to 7 atoms): 49 to 1,309 s each on 32 vCPUs (AMD EPYC, Intel Xeon).", "a perfect crystal, relaxed in RPBE in VASP, 3 runs (1 to 7 atoms): 35 to 1,514 s each on 32 vCPUs (AMD EPYC, Intel Xeon).", "a perfect crystal, relaxed in r²SCAN+rVV10 in VASP, 3 runs (1 to 7 atoms): 68 to 2,271 s each on 32 vCPUs (AMD EPYC, Intel Xeon).", "a reference gas, relaxed in r²SCAN in VASP, with its vibrations, 3 runs (2 to 5 atoms): 197 to 443 s each on 16 vCPUs (AMD EPYC).", "a reference gas, relaxed in PBEsol in VASP, with its vibrations, 3 runs (2 to 5 atoms): 131 to 223 s each on 16 vCPUs (AMD EPYC).", "a reference gas, relaxed in RPBE in VASP, with its vibrations, 3 runs (2 to 5 atoms): 90 to 269 s each on 16 vCPUs (AMD EPYC, Intel Xeon).", "a reference gas, relaxed in r²SCAN+rVV10 in VASP, with its vibrations, 3 runs (2 to 5 atoms): 550 to 2,214 s each on 16 vCPUs (AMD EPYC).", "single points in r²SCAN and r²SCAN+rVV10 in VASP, with Bader charges by critic2, and r²SCAN's levels on the fine mesh, 6 runs (111 to 113 atoms): 2,156 to 8,086 s each on 32 vCPUs (AMD EPYC).", "a PBEsol single point in VASP, on the coarse mesh, 6 runs (111 to 113 atoms): 635 to 997 s each on 16 vCPUs (AMD EPYC, Intel Xeon).", "a RPBE single point in VASP, on the coarse mesh, 6 runs (111 to 113 atoms): 631 to 1,302 s each on 16 vCPUs (AMD EPYC, Intel Xeon).", "a search for forms and paths with the learned potential PET-MAD-S 1.6, which only proposes structures (113 atoms): 3,524 s on 8 vCPUs (AMD EPYC).", "a search for forms and paths with the learned potential PET-OMat-S 1.0, which only proposes structures (113 atoms): 1,600 s on 8 vCPUs (AMD EPYC).", "the choice of the next runs, with any further paths from the learned potential PET-MAD-S 1.6, 9 runs: 3 to 59 s each on 4 vCPUs (AMD EPYC, Intel Xeon).", "a r²SCAN single point in VASP, to screen a proposed structure, 91 runs (111 to 113 atoms): 504 to 1,164 s each on 16 vCPUs (AMD EPYC, Intel Xeon).", "a r²SCAN relaxation in VASP, with the guest's force constants, 6 runs (112 to 113 atoms): 2,583 to 7,567 s each on 32 vCPUs (AMD EPYC).", "a r²SCAN search for a saddle in VASP, with the guest's force constants and a descent to its ends, 4 runs (113 atoms): 4,808 to 7,231 s each on 32 vCPUs (AMD EPYC, Intel Xeon).", "a r²SCAN search for a saddle in VASP, from an elastic band, with the guest's force constants and a descent to its ends, 2 runs (113 atoms): 10,030 to 10,585 s each on 32 vCPUs (Intel Xeon).", "PBEsol single points in VASP, with and without spin, 3 runs (112 to 113 atoms): 1,340 to 1,420 s each on 16 vCPUs (Intel Xeon).", "a search for single sites' forms with the learned potential PET-MAD-S 1.6, which only proposes structures (111 atoms): 581 s on 4 vCPUs (Intel Xeon).", "a search for single sites' forms with the learned potential PET-OMat-S 1.0, which only proposes structures (111 atoms): 325 s on 4 vCPUs (Intel Xeon).", "a r²SCAN relaxation in VASP (111 atoms): 3,495 s on 32 vCPUs (Intel Xeon).", "a search for the guest's forms at a vacancy with the learned potential PET-MAD-S 1.6, which only proposes structures, 2 runs (112 atoms): 328 to 792 s each on 8 vCPUs (AMD EPYC, Intel Xeon).", "a search for the guest's forms at a vacancy with the learned potential PET-OMat-S 1.0, which only proposes structures (112 atoms): 179 s on 8 vCPUs (AMD EPYC)."]}